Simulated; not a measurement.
{"formula": "CaLa2Ni9", "space_group": "R3m", "property": "orbital make-up of the electronic states", "method": {"name": "r²SCAN, with Löwdin's projections of the states", "program": "our DFT code", "known_error": "In our tests on 61 crystals, our DFT code and VASP agreed within 0.05 eV on a centre and 1 point on a share nine times in ten, but another choice of orbitals often changes a share by 10 to 60% of itself, and typically moves a centre by 0.1 eV, or by 0.3 for an early metal's d and 0.7 for a metal's p."}, "notes": ["Our DFT code projects the states on free atoms' orbitals, made orthogonal by Löwdin's method, and our own script averages over energy, so counts and shares are approximate.", "A shell's centre is the mean energy of the middle 80% of its filled states, over all its element's atoms, and its marks are the means around their 10% and 90% points. Its count includes its share of the bonds, so a formally empty shell has one too.", "Energies are from the Fermi level, and states are counted down to −12 eV, or −17 for La 5d. A shell may have gaps between its marks, so its centre is a mean and needn't be a level. Weight in a distant band can pull a mark far out, and the centre too.", "Densities of states are of both spins, and are converged to about 5%, except beside narrow peaks and in dips. Those at the Fermi level are averaged over about 0.1 eV, so beside a steep edge they take in its tail.", "The rest of the states lies in shells that aren't named, such as most elements' outer s, or in no orbital, as between the atoms. Most metals' empty p shells aren't projected on, so their neighbours' counts and shares take in part of that weight.", "The empty d shell of Ca is projected on for the shares, and not for the counts.", "The d shells of Ca and La are wide enough to take in part of the neighbours' states, so their weight in the filled states and at the Fermi level can be too high.", "The f shell of La is empty in the free atom, so its count is mixed in from other states, and its weight in the filled states and at the Fermi level depends much on the projection."], "caution": "The crystal's structure or ground state is in some doubt; see the notes after the results.", "values": {"filled_shells": {"La 5d": {"electrons_per_atom": 2.7, "centre_eV": -2.79, "lower_mark_eV": -4.8, "upper_mark_eV": -0.9}, "La 4f": {"electrons_per_atom": 0.3, "centre_eV": -1.85, "lower_mark_eV": -3.3, "upper_mark_eV": -0.6}, "Ni 3d": {"electrons_per_atom": 8.9, "centre_eV": -1.86, "lower_mark_eV": -3.2, "upper_mark_eV": -0.7}}, "states_at_the_fermi_level_per_eV_per_atom": 0.64, "mean_states_per_eV_per_atom_in_ranges_from_the_fermi_level": {"−1.5 to 0 eV": 1.93, "−0.3 to 0 eV": 0.62, "0 to 0.3 eV": 0.8, "0 to 1.5 eV": 0.62}, "shares_at_the_fermi_level_percent": {"Ni 3d": 71, "La 5d": 10, "Ca 3d": 2, "La 4f": 1, "the rest": 16}, "states_at_the_fermi_level_per_eV_per_atom_of_its_element": {"Ca 3d": 0.15, "La 5d": 0.37, "La 4f": 0.043, "Ni 3d": 0.61}}, "structure": {"cell": {"a": 5.01, "c": 24.444}, "sites": [["Ca", "3a", 0, 0, 0], ["La", "3a", 0, 0, 0.1378], ["La", "3a", 0, 0, 0.2796], ["Ni", "3a", 0, 0, 0.4723], ["Ni", "3a", 0, 0, 0.6407], ["Ni", "3a", 0, 0, 0.8073], ["Ni", "9b", 0.1663, 0.8337, 0.5538], ["Ni", "9b", 0.1675, 0.8325, 0.3925]], "relaxed_in": "r²SCAN", "starting_structure": "a guess, made by putting other elements into another crystal's structure, and relaxing or resizing it with learned potentials"}, "ground_state": {"method": "r²SCAN", "program": "our DFT code", "energy_above_hull_meV_per_atom": 4, "magnetic_order": "ferromagnetic", "kind_of_order_is_decided_in_this_method": false}, "notes_on_the_results": {"notes": ["Within 1.5 eV of the Fermi level the density of states, per eV and atom and averaged over about 0.1 eV, is highest (3.17) at −1.05 eV. Within 1.5 eV of the Fermi level it is lowest (0.40) at +0.60 eV.", "The remaining notes are on the crystal's structure and ground state.", "Learned potentials relaxed some other structures of this formula and put them higher, and DFT didn't calculate them, so one may still be lower.", "The magnetic order is undecided, since the lowest states are too close to rank with confidence. DFT often gives a metal weak moments that the real one lacks, so this one's may not be real."]}, "run_times": {"this_property": ["Our DFT code, r²SCAN single point with density of states, 2 runs (12 atoms, 8×8×8 k-mesh, 15×15×15 k-mesh for the density of states, spin-polarised): 3.3 min each on 16 vCPUs (AMD EPYC).", "Of these, the runs added for the analysis of the shells (methods run: r²SCAN) used 53 vCPU-minutes.", "Of these, the runs added for the analysis of the Fermi level (methods run: r²SCAN) used 53 vCPU-minutes.", "A calculation may also rest on runs that weren't added for it."]}}